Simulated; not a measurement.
{"film": "amorphous Ga–Zn oxide (Ga:Zn = 5:1)", "defect": "an oxygen vacancy", "series": "Oxygen vacancies in amorphous Ga–Zn oxide (Ga:Zn = 5:1), from site to site", "method": "Plane-wave PAW DFT in our DFT code, at the one k-point (¼, ¼, ¼) and at the film's own fixed lattice. r²SCAN found the structures, with the middle of a smooth cutoff at 330 eV in the searches and then at 540 eV. HSE06, DD-PBE0 and HISS are single points at those structures, at 510 eV. DD-PBE0 has 1/ε∞ = 0.309 of exact exchange, by the film's calculated ε∞, and HISS is a double range-separated hybrid. An even number of electrons was relaxed without spin, and then tested for a lower magnetic state in r²SCAN, but in the hybrids only at saddles with a narrow gap. \"HSE06, relaxed\" is no single point, but has each structure converged again in HSE06. At each charge DFT relaxed starting structures about the site, and for a full shell that stayed there a learned potential proposed more. The lowest form at the site was taken, which needn't be the lowest in the cell. Where hops were searched, it then settled, step by step, into any lower minimum that it reaches with its electrons kept, either over less than 0.2 eV or, if that minimum is no hop away, by a way no higher than its lowest hop. Values are for the settled form unless they say otherwise. A vacancy lies at that O site of the perfect film which is left over when all O are matched to those by the least movement, so it can move while trapped electrons stay on some of the same metals. An ionised one often settles at another site, and its main level then includes that move. Annealing, which wasn't done, would let an ionised one find lower sites and the glass close up further about it, and so raise its levels. A hop moves an O or H by over 1.5 Å to another site, or changes what an H is bonded to. It keeps any trapped electrons at every minimum and saddle on its way, and in r²SCAN has a barrier back of at least 0.15 eV. Its barrier is r²SCAN's highest saddle over the start, with no zero-point energy or correction for images. Where it has several, those within 0.1 eV of that one were tested too, and some lower ones, as where its prefactor is large. Its rate adds the waiting time over any of them that lengthens the wait by a quarter or more in some method. An untested one may still be the slowest. A rate is along that one way, and counts no time in any minimum but the start. A hop's end may fall further. A single hop may be undone, so these aren't the activation energies of diffusion. Climbing-image nudged elastic bands (NEBs) ran towards the likeliest neighbouring minima. A saddle was sought at each hump, and any that converged was relaxed down both sides, until saddles, or NEBs with no hump, joined the two ends, or a few rounds had run. The lowest hops found are given, with each sort of end in turn. Rates are from harmonic transition-state theory with quantum modes and no thermal expansion, times Skodje and Truhlar's tunnelling factor for a parabolic barrier. A prefactor is one saddle's rate divided by exp(−barrier/kT), so it includes the zero-point energy, which the barrier leaves out. Every method's rate has r²SCAN's prefactor, in which any other mode within 15 cm⁻¹ of zero counts as 15. The modes are the whole cell's, at the lower cutoff. Structures and charges are r²SCAN's. In, Ga and Zn count as bonded to O within 2.65, 2.35 and 2.5 Å, and to H within 2.45, 2.2 and 2.25. A bond to O is broken or made if it passes that by 0.15 Å on both sides. Coordinates are in Å from the O, the vacant site, the H or the middle of two H.", "film's_making": "The film is modelled by 8 cubic, periodic and stoichiometric cells of 174 atoms, with no surface and no hydrogen of their own. A learned potential cooled each from a melt, at 10 K/ps from 1,900 to 700 K, at no pressure. r²SCAN relaxed the cells to zero pressure, though a cube keeps a shear stress of about 1 GPa, and aged them: it put a vacancy (neutral, and +2) or a proton at each O, or a hydride beside each metal atom, relaxed, undid that and relaxed again, and kept any form that was over 0.04 eV lower with no O–O or metal–metal bond. A wider search can still find lower ones. A sputtered or ALD film isn't made so, and its structure may differ.", "known_errors": "At 34 sites r²SCAN's search was repeated with twice the effort and another seed. Of their 50 lowest barriers, 37 stayed within 0.05 eV. The rest moved by a median of 24%, and three several-fold, mostly as the defect began in another form. At the full cutoff and with opposite finite differences, 12 hops' r²SCAN prefactors moved by 0.08 of a decade (root mean square; 20%), but the harmonic approximation itself wasn't tested. Converged again in cells eight times as large, in r²SCAN at the lower cutoff, 61 barriers moved by 0.10 eV (root mean square; 12% of their mean), and most where the defect rearranges the film widely. Nine more had saddles whose filled level lay over r²SCAN's conduction edge or within 0.3 eV of it, and at least four of those ionised. Even with their electrons kept at the defect, the nine fell by 25% on average (17% in HSE06 at those structures), and two by over 75%. At the same structures, 31 r²SCAN barriers differed in VASP by 0.05 eV (root mean square; 6%). Against the RPA at the same structures, 36 barriers of defects with H were on average 12% lower in r²SCAN, and 7 to 8% in HSE06 and DD-PBE0, while HISS's scattered by 12%. For 24 of bare vacancies, the root mean square difference was 5% in HSE06 and DD-PBE0, 10% in r²SCAN and 14% in HISS. ", "lab_check": "We found no measured barrier or rate that is known to be this defect's, so these values are unchecked. Models of films' anneals and transistors' drift that were built on like calculations have missed their tests against measurements.", "cell": {"atoms": "Ga60 Zn12 O102", "side_Å": 12.83, "film's_density_g/cm³": 5.2}, "site": "cell 3, site 147 (Ga3Zn), an O that was chosen at random, apart from its cell's others", "charges": [{"charge": "+2", "start": {"vacant_O_site_in_the_perfect_film,_which_isn't_the_chosen_one": {"its_metals_(and_how_many_O_each_has)": "Ga at 1.82 Å (4 O), Zn at 1.99 Å (5 O), Zn at 2.04 Å (6 O), Ga at 2.29 Å (5 O)", "Bader_charge_e": -1.3, "electron's_potential_energy_over_the_mean_at_O_eV": 0.5}}, "search": "27 relaxations at neighbouring places, 74 NEBs and 87 saddles, after pooling with another search in this cell", "hops": [{"hop": "the vacancy moves", "saddles_on_the_way": 2, "at_the_highest": "a rearrangement on the way", "film's_change": {"furthest_move": "O by 1.85 Å", "move_over_0.5_Å": "3 O and 2 Zn", "bonds_broken": "3 Zn–O", "bonds_made": "1 Ga–O and 2 Zn–O"}, "saddle": {"its_unstable_mode_moves_most": "O", "moving_O's_metals": "Ga at 1.78 Å (4 O), Ga at 1.82 Å (4 O)", "atoms_within_3.5_Å_of_the_moving_O_xyz": "O 0.00 0.00 0.00; Ga 0.83 0.44 -1.51; Ga 0.78 -0.50 1.57; O -0.51 -1.88 1.69; Zn 0.06 -2.74 0.01; O 2.52 -0.34 -1.30; O -1.55 0.89 2.39; O 0.74 2.20 -1.89; O 2.24 -1.63 1.20; O 1.19 0.73 2.81; O 0.35 -0.39 -3.10; Ga 0.09 3.14 -0.47; Ga -2.04 -0.87 2.32; O -1.75 2.88 -0.19", "imaginary_wavenumber_cm⁻¹": 110}, "end": {"metals_about_the_emptied_site": "Ga2Zn"}, "end_over_the_start_eV": {"r²SCAN": -0.08, "HSE06": -0.05, "DD-PBE0": -0.06, "HISS": -0.07, "HSE06, relaxed": -0.05}, "barrier_eV": {"r²SCAN": 0.33, "HSE06": 0.29, "DD-PBE0": 0.26, "HISS": 0.19, "HSE06, relaxed": 0.3}, "barrier's_range_across_methods": {"eV": 0.14, "percent_of_their_mean": 50}, "zero-point_change_eV": 0.03, "rates": {"100 °C": {"prefactor_THz": 0.8, "log10_of_the_rate_per_second": {"r²SCAN": 7.5, "HSE06": 8.0, "DD-PBE0": 8.4, "HISS": 9.4, "HSE06, relaxed": 7.9}, "range_in_decades": 1.9}, "250 °C": {"prefactor_THz": 1.0, "log10_of_the_rate_per_second": {"r²SCAN": 8.9, "HSE06": 9.2, "DD-PBE0": 9.5, "HISS": 10.2, "HSE06, relaxed": 9.2}, "range_in_decades": 1.3}, "400 °C": {"prefactor_THz": 1.1, "log10_of_the_rate_per_second": {"r²SCAN": 9.6, "HSE06": 9.9, "DD-PBE0": 10.1, "HISS": 10.6, "HSE06, relaxed": 9.8}, "range_in_decades": 1.0}}}, {"hop": "the vacancy moves", "saddles_on_the_way": 2, "film's_change": {"furthest_move": "O by 2.05 Å", "move_over_0.5_Å": "5 O and 3 Ga", "bonds_broken": "3 Ga–O", "bonds_made": "2 Ga–O and 1 Zn–O"}, "saddle": {"its_unstable_mode_moves_most": "O", "moving_O's_metals": "Ga at 1.82 Å (4 O), Ga at 1.82 Å (4 O)", "atoms_within_3.5_Å_of_the_moving_O_xyz": "O 0.00 0.00 0.00; Ga 0.58 -1.65 -0.48; Ga 0.94 1.00 1.20; O 2.52 0.06 1.07; O 0.84 2.63 0.51; O -0.79 -2.39 -1.37; Ga 0.91 1.31 -2.50; O 2.19 -1.53 -1.41; Ga 3.11 -0.16 -0.68; O 1.09 -2.90 0.80; O -2.16 0.67 -2.31; O -3.18 0.44 0.63; O 2.58 1.23 -1.88; Ga -3.29 -0.22 -1.09", "imaginary_wavenumber_cm⁻¹": 125}, "end": {"metals_about_the_emptied_site": "Ga3"}, "end_over_the_start_eV": {"r²SCAN": 0.14, "HSE06": 0.16, "DD-PBE0": 0.16, "HISS": 0.19, "HSE06, relaxed": 0.16}, "barrier_eV": {"r²SCAN": 0.72, "HSE06": 0.77, "DD-PBE0": 0.8, "HISS": 0.85, "HSE06, relaxed": 0.78}, "barrier's_range_across_methods": {"eV": 0.13, "percent_of_their_mean": 16}, "zero-point_change_eV": -0.03, "rates": {"100 °C": {"prefactor_THz": 45.0, "log10_of_the_rate_per_second": {"r²SCAN": 3.9, "HSE06": 3.2, "DD-PBE0": 2.8, "HISS": 2.2, "HSE06, relaxed": 3.2}, "range_in_decades": 1.7}, "250 °C": {"prefactor_THz": 41.0, "log10_of_the_rate_per_second": {"r²SCAN": 6.7, "HSE06": 6.2, "DD-PBE0": 5.9, "HISS": 5.4, "HSE06, relaxed": 6.1}, "range_in_decades": 1.2}, "400 °C": {"prefactor_THz": 40.0, "log10_of_the_rate_per_second": {"r²SCAN": 8.2, "HSE06": 7.8, "DD-PBE0": 7.6, "HISS": 7.2, "HSE06, relaxed": 7.8}, "range_in_decades": 1.0}}}, {"hop": "the vacancy moves", "saddles_on_the_way": 4, "film's_change": {"furthest_move": "O by 2.53 Å", "move_over_0.5_Å": "9 O, 1 Zn and 3 Ga", "bonds_broken": "7 Ga–O and 1 Zn–O", "bonds_made": "7 Ga–O and 2 Zn–O"}, "saddle": {"its_unstable_mode_moves_most": "O", "moving_O's_metals": "Zn at 1.86 Å (4 O), Ga at 1.95 Å (5 O), Zn at 1.96 Å (5 O)", "atoms_within_3.5_Å_of_the_moving_O_xyz": "O 0.00 0.00 0.00; Zn -1.70 0.50 0.58; Ga 1.42 -0.05 -1.34; Zn 1.05 -0.92 1.37; O 2.10 -1.40 -0.19; O 0.36 -0.71 -2.64; Ga -1.01 -1.73 -1.92; O 1.44 1.86 -1.57; O -2.33 -0.40 -1.90; O 0.80 0.67 2.86; O -0.38 -1.51 2.63; O -2.13 2.14 -0.61; Ga 2.08 2.71 0.05; O -2.20 1.29 2.32; Ga -2.26 1.40 -2.27", "imaginary_wavenumber_cm⁻¹": 103}, "end": {"metals_about_the_emptied_site": "Ga2Zn2"}, "end_over_the_start_eV": {"r²SCAN": -0.24, "HSE06": -0.29, "DD-PBE0": -0.33, "HISS": -0.33, "HSE06, relaxed": -0.29}, "barrier_eV": {"r²SCAN": 0.92, "HSE06": 0.92, "DD-PBE0": 0.89, "HISS": 0.84, "HSE06, relaxed": 0.92}, "barrier's_range_across_methods": {"eV": 0.08, "percent_of_their_mean": 9}, "zero-point_change_eV": 0.03, "rates": {"100 °C": {"prefactor_THz": 3.6, "log10_of_the_rate_per_second": {"r²SCAN": 0.1, "HSE06": 0.1, "DD-PBE0": 0.6, "HISS": 1.2, "HSE06, relaxed": 0.1}, "range_in_decades": 1.1}, "250 °C": {"prefactor_THz": 4.5, "log10_of_the_rate_per_second": {"r²SCAN": 3.8, "HSE06": 3.8, "DD-PBE0": 4.1, "HISS": 4.6, "HSE06, relaxed": 3.8}, "range_in_decades": 0.8}, "400 °C": {"prefactor_THz": 5.0, "log10_of_the_rate_per_second": {"r²SCAN": 5.8, "HSE06": 5.8, "DD-PBE0": 6.0, "HISS": 6.4, "HSE06, relaxed": 5.8}, "range_in_decades": 0.6}}}]}, {"charge": "0", "start": {"vacant_O_site_in_the_perfect_film": {"its_metals_(and_how_many_O_each_has)": "Ga at 1.89 Å (4 O), Ga at 1.90 Å (5 O), Ga at 1.93 Å (5 O), Zn at 2.41 Å (6 O)", "Bader_charge_e": -1.32, "electron's_potential_energy_over_the_mean_at_O_eV": -0.29}, "trapped_electrons": {"of_the_highest_filled_level": "Ga with 3 O has 21% (and gains 0.69 e), Ga with 4 O has 17% (and gains 0.49 e)", "closest_of_those_metals": "Ga–Ga at 2.46 Å, against 2.99 in the perfect film"}}, "search": "15 relaxations at neighbouring places, 13 NEBs and 16 saddles", "ionising": "It can give electrons to the conduction band. In r²SCAN the lowest such way found has its top 1.74 eV over the start. That is only an upper bound, and has no rate, since the band lies well over its true edge at this k-point. That way is lower than any hop that was found at this charge, so in r²SCAN it would probably ionise first.", "hops": [{"hop": "the vacancy moves", "saddles_on_the_way": 2, "film's_change": {"furthest_move": "O by 2.28 Å", "move_over_0.5_Å": "1 O, 3 Ga and 1 Zn", "bonds_broken": "2 Ga–O and 1 Zn–O", "bonds_made": "3 Ga–O and 2 Zn–O"}, "saddle": {"its_unstable_mode_moves_most": "O", "moving_O's_metals": "Ga at 1.79 Å (4 O), Ga at 1.84 Å (5 O)", "atoms_within_3.5_Å_of_the_moving_O_xyz": "O 0.00 0.00 0.00; Ga -0.67 -0.86 1.42; Ga 1.62 -0.28 -0.84; Ga -0.35 2.45 0.80; O 0.57 -0.39 -2.53; O 2.54 0.16 0.88; Ga -1.19 0.28 -2.55; O -2.11 -1.80 0.60; O -0.86 0.09 2.96; O -2.38 -0.90 -1.92; Zn -1.67 -2.56 -1.21; O 2.63 1.18 -1.63; O 1.44 3.09 0.57; O -3.15 1.01 1.13", "imaginary_wavenumber_cm⁻¹": 166}, "end": {"trapped_electrons": {"of_the_highest_filled_level": "Ga with 3 O has 23% (and gains 0.69 e), Ga with 3 O has 17% (and gains 0.54 e)", "closest_of_those_metals": "Ga–Ga at 2.55 Å, against 3.09 in the perfect film"}, "metals_about_the_emptied_site": "Ga2"}, "end_over_the_start_eV": {"r²SCAN": 0.07, "HSE06": 0.11, "DD-PBE0": 0.14, "HISS": 0.21, "HSE06, relaxed": 0.11}, "barrier_eV": {"r²SCAN": 1.92, "HSE06": 2.22, "DD-PBE0": 2.44, "HISS": 2.61, "HSE06, relaxed": 2.23}, "barrier's_range_across_methods": {"eV": 0.68, "percent_of_their_mean": 30}, "zero-point_change_eV": -0.06, "rates": {"100 °C": {"prefactor_THz": 1700.0, "log10_of_the_rate_per_second": {"DD-PBE0": -17.7}}, "250 °C": {"prefactor_THz": 1600.0, "log10_of_the_rate_per_second": {"DD-PBE0": -8.3}}, "400 °C": {"prefactor_THz": 1500.0, "log10_of_the_rate_per_second": {"DD-PBE0": -3.1}}}, "notes": ["At the saddle, in r²SCAN, HSE06, HISS and relaxed HSE06, the highest filled level lies over the conduction edge or within 0.3 eV of it, so in a larger cell the band may take its electrons.", "At the saddle, in HISS, two electrons are unpaired, though the structure was found without spin.", "Its prefactor is unusually large, as the modes are much softer at the saddle. The harmonic rate may be too high, or another of its saddles may limit it."]}]}], "note_on_the_runs": "A run of rough relaxations has up to four, with the time of all and the steps of the longest.", "run_times": ["rough r²SCAN relaxations of a search, in our DFT code, 16 runs (173 atoms): 111 to 1,163 s each on 4 vCPUs (AMD EPYC, Intel Xeon).", "rough r²SCAN bands, with their saddles and descents, in our DFT code, 45 runs (173 atoms): 284 to 5,553 s each on 4 vCPUs (AMD EPYC, Intel Xeon).", "rough r²SCAN bands, with their saddles and descents, in our DFT code, 42 runs (173 atoms): 197 to 1,649 s each on 8 vCPUs (AMD EPYC, AMD EPYC 9755).", "a rough r²SCAN saddle and its descents, in our DFT code, 3 runs (173 atoms): 436 to 469 s each on 4 vCPUs (Intel Xeon).", "r²SCAN saddle search and single point, in our DFT code (173 atoms): 487 s on 8 vCPUs (AMD EPYC 9755).", "single points in HSE06, DD-PBE0, HISS, with the search for lower states, in our DFT code, 8 runs (173 atoms): 37 to 259 s each on one H100.", "HSE06 saddle search and single point, in our DFT code, 4 runs (173 atoms): 22 to 31 s each on one H100.", "r²SCAN relaxation and single point, in our DFT code (173 atoms): 293 s on 8 vCPUs (AMD EPYC 9755).", "HSE06 relaxation and single point, in our DFT code, 4 runs (173 atoms): 20 to 21 s each on one H100.", "the whole cell's rough r²SCAN force constants, by finite differences, in our DFT code, 7 runs (173 atoms): 162 to 201 s each on one H100.", "r²SCAN saddle search and single point, in our DFT code, 4 runs (173 atoms): 13 to 16 s each on one H100.", "r²SCAN relaxation and single point, in our DFT code, 3 runs (173 atoms): 13 to 16 s each on one H100.", "single points in r²SCAN, HSE06, DD-PBE0, HISS, with the search for lower states, in our DFT code, 2 runs (173 atoms): 40 to 44 s each on one H100."]}